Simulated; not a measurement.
{"formula": "Hf2Pd2Ge", "space_group": "P4/mbm", "property": "Bader charges", "method": {"name": "r²SCAN, with Bader's analysis of the density", "program": "our DFT code", "known_error": "In our tests on over 100 crystals, our DFT code's and VASP's mean charges of an element differed by 0.01 e in the median, and by about 0.3 e at most, in perchlorates, where our DFT code's match a calculation with all the electrons."}, "notes": ["A Bader charge is not an oxidation state: in a salt it's usually smaller, and in an alloy it also counts how the atoms share the space.", "Our own script averages the atoms' charges, and gives any maximum of the density on a bond between two like atoms of a non-metal or metalloid to those atoms.", "Electrons between the atoms, as in an electride, count as an atom's unless the density has a maximum there.", "The values leave out spin–orbit coupling."], "structure": {"cell": {"a": 7.202, "c": 3.48}, "sites": [["Hf", "4g", 0.1709, 0.6709, 0], ["Pd", "4h", 0.3691, 0.8691, 0.5], ["Ge", "2b", 0, 0, 0.5]], "relaxed_in": "r²SCAN", "starting_structure": "a guess, made by putting other elements into a known structure and scaling its cell"}, "values": {"mean_charges_e": {"Hf": 1.74, "Pd": -1.43, "Ge": -0.61}, "mean_basin_volumes_Å3": {"Hf": 13.9, "Pd": 20.5, "Ge": 21.5}}, "ground_state": {"method": "r²SCAN", "program": "our DFT code", "energy_above_hull_meV_per_atom": 247, "magnetic_order": "none"}, "run_times": {"this_property": ["Our DFT code, r²SCAN single point with Bader charges (10 atoms, 504 k-points): 66 s on 4 vCPUs (Intel Xeon)."]}}